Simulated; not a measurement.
{"formula": "Sr8CrRh3O16", "space_group": "I-42m", "property": "plasma frequency and Fermi velocity", "method": {"name": "r²SCAN", "program": "The DFT code and BoltzTraP2 26.3.1", "known_error": "In our tests on 28 metals, its plasma frequencies missed the measured ones by 13% in the median and were mostly too high, most of all in the magnets Fe and FeSn, at 1.7 and 2.6 times the measured."}, "notes": ["BoltzTraP2 interpolated the bands from 8514 irreducible k-points. The sums over the Fermi surface are at 300 K, without spin–orbit coupling. The plasma frequency is Drude's, unscreened. All electrons are taken to have one mean free path λ, which isn't calculated. Correlations that make electrons heavier are left out.", "These are the figures of the magnetic order that is given, and can change much with that order.", "The remaining notes are on the crystal's structure and ground state.", "Without a U, r²SCAN can turn an insulating oxide or halide with moments into a metal.", "r²SCAN can give a metal moments that are too large, or that the real one lacks, and can choose the wrong order."], "caution": "Some of these results are doubtful; see the notes after them.", "values": {"plasma_frequency_eV": 2.02, "rms_fermi_velocity_1e5_m_per_s": 2.42, "resistivity_times_mean_free_path_1e-16_ohm_m2": 31.5, "lowest_plasma_frequency_eV": 0.15, "highest_plasma_frequency_eV": 2.47, "resistivity_times_mean_free_path_along_best_axis_1e-16_ohm_m2": 21.0, "resistivity_times_mean_free_path_along_worst_axis_1e-16_ohm_m2": null, "spin_polarisation_of_current_percent": -100}, "structure": {"cell": {"a": 5.422, "c": 25.613}, "sites": [["Sr", "4e", 0, 0, 0.1743], ["Sr", "4e", 0, 0, 0.3247], ["Sr", "8h", 0, 0.5, 0.0721], ["Cr", "2a", 0, 0, 0], ["Rh", "2b", 0, 0, 0.5], ["Rh", "4d", 0, 0.5, 0.25], ["O", "4e", 0, 0, 0.0776], ["O", "4e", 0, 0, 0.42], ["O", "8h", 0, 0.5, 0.1693], ["O", "8i", 0.2003, 0.2003, 0.2497], ["O", "8i", 0.2455, 0.2455, 0]], "relaxed_in": "r²SCAN", "starting_structure": "a guess, made by putting other elements into another crystal's structure, and relaxing or resizing it with learned potentials"}, "ground_state": {"method": "r²SCAN", "program": "dft", "energy_above_hull_meV_per_atom": 5, "magnetic_order": "ferrimagnetic", "kind_of_order_is_decided_in_this_method": false}, "notes_on_the_results": {"notes": ["The plasma frequency is 2.47 eV in the ab plane and 0.15 along c, with a root mean square of 2.02.", "The resistivity times λ is 21.0 × 10⁻¹⁶ Ω m² in the ab plane and 3600 along c, with a harmonic mean of 31.5. A product of over 999 isn't given as a value, since it is only rough, and the k-mesh's noise can make it far too low.", "The mean plasma frequency is 0.01 eV for the majority spin and 2.02 eV for the minority spin, which add in squares. In these sums the two spins have 0.00 and 0.36 states per eV and atom. With one relaxation time, the current's spin polarisation is 100%, in favour of the minority spin.", "A plasma frequency under 0.2 eV may be mostly the k-mesh's noise.", "The remaining notes are on the crystal's structure and ground state.", "The magnetic order is undecided, since the lowest states are too close to rank with confidence.", "The ground state leaves out spin–orbit coupling, which is strong on Rh, and can change or remove the moments, and with them the order and any gap."]}, "run_times": {"this_property": ["r²SCAN single point with band energies, 43 runs (28 atoms, 256 k-points, spin-polarised): from 70 s (bands at 30 k-points) to 5.9 min (bands at 325 k-points) on 16 vCPUs (AMD EPYC), summing to 2.5 h.", "BoltzTraP2, band interpolation and Boltzmann transport, 6 runs (28 atoms): from 3 s (14 bands, 30 irreducible k-points) to 98 s (15 bands, 3,159 irreducible k-points) on 4 vCPUs (AMD EPYC), summing to 2.1 min.", "BoltzTraP2, band interpolation and Boltzmann transport (28 atoms, 15 bands, 8,514 irreducible k-points): 7.0 min on 32 vCPUs (Intel Xeon).", "Together these used 44 vCPU-hours."]}}